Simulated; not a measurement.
{"series": "Substitutional Pt at the 1/2⟨111⟩ edge dislocation in bcc elements", "what_changes": "the host", "about": "These values are gathered from the members' own records, and the series may have further members that aren't given here. A pair of members is compared in the methods that have both. The methods disagree on it if two put it in opposite orders, each by more than any stated margin, and it's otherwise too close to tell if one is within that margin. Signs are counted likewise. A percentage is null where the mean size is within the margin. Agreement between methods doesn't show that they're right.", "quantities": [{"quantity": "the binding energy at the best place found, in eV (positive for attraction)", "methods_and_checks": ["Plane-wave PAW DFT, on periodic arrays of dislocations 1 to 4 nm apart. PBEsol relaxed the structures, or RPBE those of Fe, Co and Ni, and the other methods are single points. This kind of calculation narrowly missed its check against measurements. r²SCAN gave 9 of 13 bindings within a factor of 1.5 (median error 18%), while H in Al, N in Fe, O in Ta and Ag in Al were 36 to 70% too weak. Differences between like cases had 13 of 16 signs right, but a median error of 53%, where 50% was allowed. That covers only the hosts Al, Fe, Ni, Cu, Ag, Ta and W."], "members": [{"member": "Nb", "PBEsol": 0.06, "r²SCAN": 0.05, "RPBE": 0.08}, {"member": "Mo", "PBEsol": 1.04, "r²SCAN": 1.11, "RPBE": 1.0}, {"member": "W", "PBEsol": 1.46, "r²SCAN": 1.6, "RPBE": 1.42}], "agreement": {"margin": 0.03, "all methods": {"on_each_member's_sign": {"agree": 3, "disagree": 0}, "on_each_pair's_order": {"agree": 3, "disagree": 0}}, "r²SCAN against PBEsol": {"on_each_member's_sign": {"agree": 3, "disagree": 0}, "on_each_pair's_order": {"agree": 3, "disagree": 0}, "mean_difference": 0.0667, "mean_absolute_difference_as_percent_of_the_mean_size": 8.6, "mean_absolute_difference_in_changes_between_members_as_percent_of_their_mean_size": 10.7}, "RPBE against PBEsol": {"on_each_member's_sign": {"agree": 3, "disagree": 0}, "on_each_pair's_order": {"agree": 3, "disagree": 0}, "mean_difference": -0.02, "mean_absolute_difference_as_percent_of_the_mean_size": 3.9, "mean_absolute_difference_in_changes_between_members_as_percent_of_their_mean_size": 4.3}}}]}